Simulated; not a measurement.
{"material": "R-3m RbTmS₂(10-14) on I-42d ZnSnAs₂(110)", "family": "junctions of semiconductors and insulators", "design": {"substrate": "ZnSnAs2", "film": "RbTmS2", "fit": 1}, "method": "One abrupt interface between two stoichiometric slabs in vacuum, at 0 K, with the film strained to the substrate. Indices are on the axes of each space group's standard setting. Each crystal was relaxed beforehand in r²SCAN+rVV10 in VASP. The learned potential PET-MAD ranked its faces and endings, and with D3 chose the arrangement, and but for magnetic metals and some other magnets set the film's thinning and inner displacements and each slab's far face, which DFT holds as they are. r²SCAN+rVV10 in our DFT code (PAW, 480 eV, dipole correction) relaxed up to 6 Å on each side of the interface, and the same atoms of each slab alone, for up to three pairs of endings. The values are those of the pair with the highest work of separation less the cost of its two cuts, which is the potential's less what the bare slabs gain in DFT. Band edges are those of the unstrained bulk crystals in HSE06, plus any spin–orbit shift from r²SCAN in VASP, lined up by the atoms' potentials in each slab's middle, and followed to the interface along any field there.", "check_against_measurements": {"summary": "The valence offsets were compared with published measurements on 103 pairs, whatever face was measured, and the conduction offsets on 40, many of them derived from measured gaps. They were 0.91 and 0.93 eV off (root mean square). Half of the valence offsets were within 0.38 eV, but 19 missed by over 1 eV, and the worst by 3.9 eV. Sorted afterwards, those with a face that is said to be made neutral by a partly filled plane, or with a warning of a field, did no better than predicting no change, and those with a gap of over 6 eV were about 1.2 eV off. The work and the dipole are unchecked. About a fifth of the library was added after this comparison: most of its magnets, ordered alloys and semimetals, every crystal of over 24 atoms, and those with Pr, Nd or a noble gas.", "properties": {"valence offset": {"bar": "missed, with a mean error in a change of 0.92 eV, against a bar of 0.35 and 1.76 for predicting no change", "least_change_taken_as_resolved": "0.95 eV"}, "conduction offset": {"bar": "missed, with a mean error in a change of 0.70 eV, against a bar of 0.35 and 1.42 for predicting no change", "least_change_taken_as_resolved": "0.95 eV"}}}, "known_limit": "Where our DFT code holds a lanthanide's 4f shell in the core, it uses pslibrary's PAW files with an added f projector. That projector was set by agreement with VASP, so a repeat in VASP isn't wholly independent. Our DFT code often warns that a k-mesh, which is shifted off Γ, lacks the crystal's symmetry. For 107 bulk crystals with that warning, the HSE06 gaps were within 0.1 eV of VASP's. Its effect on the slabs is untested.", "warnings": ["The 4f electrons of Tm are held in the core, as for a trivalent atom, by pslibrary's PAW files with an added f projector that was set by agreement with VASP.", "Nothing tests how far the two crystals would react in time, or whether this interface could be grown. Other faces, endings or oxygen contents can give very different values."], "substrate": {"formula": "ZnSnAs2", "space_group": "I-42d", "lattice_lengths_A": [5.851, 5.851, 11.709], "face": "(110)", "cells_in_the_ending": 1, "outer_planes_before_relaxing": "ZnSnAs₂, ZnSnAs₂ at 2.2 Å", "on_the_relaxed_bare_face": "each element's outermost atom lies at a depth of 0.0 Å for As, 0.7 Å for Sn and 0.8 Å for Zn", "hse06_gap_eV": 0.64, "r2scan_rvv10_gap_without_spin_orbit_coupling_eV": 0.35, "spin_orbit_coupling_included": true, "bare_ionisation_energy_eV": 5.12, "bare_electron_affinity_eV": 4.48}, "film": {"formula": "RbTmS2", "space_group": "R-3m", "lattice_lengths_A": [3.982, 3.982, 22.815], "face": "(10-14)", "cells_in_the_ending": 1, "outer_planes_before_relaxing": "RbTmS, S at 0.5 Å, RbTmS at 3.1 Å", "on_the_relaxed_bare_face": "each element's outermost atom lies at a depth of 0.0 Å for Rb, 0.1 Å for S and 0.5 Å for Tm", "note": "The lattice lengths are the unstrained crystal's, and the bare levels the strained film's.", "hse06_gap_eV": 3.18, "r2scan_rvv10_gap_without_spin_orbit_coupling_eV": 2.65, "spin_orbit_coupling_included": true, "bare_ionisation_energy_eV": 5.2, "bare_electron_affinity_eV": 2.02}, "fit": "4 cells of RbTmS₂(10-14) on 3 of ZnSnAs₂(110), with [1-210] along [1-10], in 145.3 Å² and 244 atoms; the film is strained by +3.9% and −1.2% in the plane and −0.1% along its normal", "values": {"valence_offset_eV": -1.44, "conduction_offset_eV": 1.1, "work_of_separation_J_per_m2": 0.56, "shortest_distance_across_A": 2.45, "interface_dipole_eV": -1.36, "alignment": "straddling (type I), with the lower conduction edge in ZnSnAs₂ and the higher valence edge in ZnSnAs₂"}, "standard_errors": {}, "definitions": {"valence_offset_eV": "The film's valence edge less the substrate's.", "conduction_offset_eV": "The film's conduction edge less the substrate's.", "work_of_separation_J_per_m2": "The energy to part the interface into two relaxed slabs, with the film still strained.", "shortest_distance_across_A": "The shortest distance between an atom of the substrate and one of the film.", "interface_dipole_eV": "How far joining raises the film's levels against the substrate's, from where a common vacuum level puts them."}, "search": ["the learned potential PET-MAD, with D3's dispersion, relaxed 32 placings, and has a work of separation of 0.56 J/m² for this one", "ZnSnAs₂ ends, before relaxing and in one cell of its face, in ZnSnAs₂, ZnSnAs₂ at 2.2 Å", "RbTmS₂ ends, before relaxing and in one cell of its face, in RbTmS, S at 0.5 Å, RbTmS at 3.1 Å", "the potential has no spin, and was given Y in place of Tm"], "other_endings": [], "bonding": "shortest distance across 2.45 Å (S–Zn, the film's atom first); contacts within 1.17 times their covalent radii and 0.7 Å of both atoms' shortest: S–Zn 1.4 per nm² at 2.45–2.63 Å, S–Sn 1.4 per nm² at 2.55–2.60 Å, Tm–As 2.8 per nm² at 2.93–3.01 Å, Rb–As 2.8 per nm² at 3.12–3.57 Å", "structure": {"cell_A": [[4.775, 6.757, 0.0], [-16.731, 6.757, 0.0], [0.0, 0.0, 56.0]], "symbols": "As Zn Sn As As Zn Sn As As Zn Sn As As Zn Sn As As Zn Sn As As Zn Sn As As Zn Sn As As Zn Sn As As Zn Sn As As Zn Sn As As Zn Sn As As Zn Sn As As Zn Sn As As Zn Sn As As Zn Sn As As Zn Sn As As Zn Sn As As Zn Sn As As Zn Sn As As Zn Sn As As Zn Sn As As Zn Sn As As Zn Sn As As Zn Sn As As Zn Sn As As Zn Sn As As Zn Sn As As Zn Sn As As Zn Sn As As Zn Sn As As Zn Sn As As Zn Sn As As Zn Sn As S Rb Tm S S Rb Tm S S Rb Tm S S Rb Tm S S Rb Tm S S Rb Tm S S Rb Tm S S Rb Tm S S Rb Tm S S Rb Tm S S Rb Tm S S Rb Tm S S Rb Tm S S Rb Tm S S Rb Tm S S Rb Tm S S Rb Tm S S Rb Tm S S Rb Tm S S Rb Tm S S Rb Tm S S Rb Tm S S Rb Tm S S Rb Tm S S Rb Tm S S Rb Tm S S Rb Tm S S Rb Tm S", "substrate_atoms": 132, "positions_from_the_learned_potential_A": [[-9.48, 4.08, 7.07], [-6.89, 9.85, 7.73], [-9.19, 6.59, 7.7], [-6.96, 7.55, 7.01], [-8.32, 11.08, 9.25], [-6.06, 6.8, 9.19], [-3.58, 10.11, 9.32], [-3.69, 7.49, 9.45], [-7.22, 7.52, 11.28], [-9.55, 6.75, 11.42], [-7.17, 10.14, 11.4], [-9.49, 4.29, 11.51], [-3.53, 7.68, 13.37], [-10.76, 10.14, 13.47], [-5.98, 6.76, 13.47], [-8.43, 10.9, 13.57], [-9.62, 4.14, 15.44], [-7.17, 10.14, 15.54], [-9.56, 6.76, 15.54], [-7.12, 7.68, 15.63], [-8.31, 11.06, 17.51], [-5.98, 6.76, 17.61], [-10.76, 10.14, 17.61], [-3.65, 7.52, 17.7], [-7.23, 7.52, 19.58], [-9.56, 6.76, 19.67], [-7.17, 10.14, 19.67], [-9.5, 4.3, 19.77], [-3.53, 7.68, 21.64], [-3.59, 10.14, 21.74], [-5.98, 6.76, 21.74], [-8.43, 10.9, 21.84], [-9.56, 4.1, 23.78], [-7.13, 10.09, 23.81], [-9.52, 6.74, 23.83], [-7.05, 7.62, 24.01], [-8.35, 11.13, 25.68], [-13.19, 6.8, 25.81], [-10.74, 10.11, 25.73], [-3.6, 7.51, 26.3], [-7.37, 7.63, 28.08], [-9.76, 6.98, 28.03], [-7.3, 10.2, 27.86], [-9.66, 4.45, 28.11], [-11.87, 10.83, 7.07], [-14.06, 9.85, 7.73], [-11.58, 13.34, 7.7], [-14.13, 7.55, 7.01], [1.25, 4.32, 9.25], [-13.23, 6.8, 9.19], [-10.75, 10.11, 9.32], [-10.86, 7.49, 9.45], [-14.39, 7.52, 11.28], [-11.95, 13.5, 11.42], [-14.34, 10.14, 11.4], [-11.88, 11.05, 11.51], [-10.7, 7.68, 13.37], [-1.2, 3.38, 13.47], [-13.15, 6.76, 13.47], [1.14, 4.14, 13.57], [-12.01, 10.9, 15.44], [2.39, 3.38, 15.54], [-0.0, 0.0, 15.54], [-14.29, 7.68, 15.63], [1.25, 4.3, 17.51], [-13.15, 6.76, 17.61], [-1.2, 3.38, 17.61], [-10.81, 7.52, 17.7], [-14.4, 7.52, 19.58], [-0.0, 0.0, 19.67], [2.39, 3.38, 19.67], [-11.9, 11.06, 19.77], [-10.7, 7.68, 21.64], [-10.76, 10.14, 21.74], [-13.15, 6.76, 21.74], [1.14, 4.14, 21.84], [-12.01, 10.9, 23.61], [-14.29, 10.1, 23.69], [-11.92, 13.48, 23.72], [-14.29, 7.69, 23.84], [1.23, 4.34, 25.52], [1.15, 6.76, 25.71], [-1.15, 3.33, 25.64], [-10.87, 7.53, 25.93], [-14.31, 7.44, 27.87], [-11.71, 13.37, 27.32], [-14.19, 9.9, 27.35], [-11.91, 11.0, 27.86], [-2.31, 4.08, 7.07], [-4.5, 3.09, 7.73], [-2.02, 6.59, 7.7], [0.21, 7.55, 7.01], [-5.92, 4.32, 9.25], [1.11, 6.8, 9.19], [-1.18, 3.35, 9.32], [-1.3, 0.74, 9.45], [-0.05, 7.52, 11.28], [-2.39, 6.75, 11.42], [-4.77, 3.39, 11.4], [-2.32, 4.29, 11.51], [-1.14, 0.92, 13.37], [-8.37, 3.38, 13.47], [1.19, 6.76, 13.47], [-6.03, 4.14, 13.57], [-2.45, 4.14, 15.44], [-4.78, 3.38, 15.54], [-2.39, 6.76, 15.54], [0.05, 7.68, 15.63], [-5.92, 4.3, 17.51], [1.19, 6.76, 17.61], [-8.37, 3.38, 17.61], [-1.25, 0.77, 17.7], [-0.06, 7.52, 19.58], [-2.39, 6.76, 19.67], [-4.78, 3.38, 19.67], [-2.34, 4.3, 19.77], [-1.14, 0.92, 21.64], [-1.2, 3.38, 21.74], [1.19, 6.76, 21.74], [-6.03, 4.14, 21.84], [-2.55, 4.21, 23.65], [-4.88, 3.46, 23.94], [-2.48, 6.82, 23.93], [-0.02, 7.74, 23.87], [-5.87, 4.29, 26.12], [-6.02, 6.81, 26.18], [-8.37, 3.4, 26.07], [-1.31, 0.75, 25.77], [0.4, 7.2, 27.92], [-1.91, 6.52, 28.03], [-4.3, 2.98, 27.96], [-1.96, 4.08, 27.95], [-13.97, 9.84, 48.94], [-1.07, 8.32, 48.99], [2.58, 5.75, 48.5], [-0.16, 5.15, 48.5], [2.51, 5.8, 45.87], [-3.75, 7.69, 45.76], [-0.22, 5.19, 45.75], [-2.89, 4.55, 45.52], [-0.14, 5.1, 42.99], [3.14, 5.38, 42.74], [-0.45, 7.92, 42.74], [-3.14, 7.34, 42.49], [-0.39, 7.81, 40.04], [0.51, 4.71, 39.8], [-3.08, 7.24, 39.79], [-15.33, 8.36, 39.55], [-3.02, 7.14, 37.1], [0.26, 7.41, 36.85], [-12.89, 11.64, 36.85], [1.15, 4.31, 36.6], [-12.81, 11.61, 34.08], [-2.44, 6.8, 33.78], [1.21, 4.25, 33.83], [-1.49, 3.61, 33.59], [1.25, 4.21, 31.05], [-14.44, 7.78, 30.98], [-1.43, 3.6, 30.87], [-1.81, 6.34, 30.61], [-4.41, 8.15, 48.94], [-13.01, 6.63, 48.99], [-9.37, 4.06, 48.5], [-7.33, 10.22, 48.5], [-9.44, 4.11, 45.87], [-10.92, 12.76, 45.76], [-7.39, 10.26, 45.75], [-10.06, 9.62, 45.52], [-7.31, 10.17, 42.99], [-8.81, 3.69, 42.74], [-12.39, 6.23, 42.74], [-10.31, 12.41, 42.49], [-12.33, 6.12, 40.04], [-6.67, 9.77, 39.8], [-10.25, 12.31, 39.79], [-5.77, 6.67, 39.55], [-10.19, 12.21, 37.1], [-11.69, 5.72, 36.85], [-3.33, 9.95, 36.85], [-6.02, 9.38, 36.6], [-3.26, 9.92, 34.13], [-9.5, 11.8, 33.86], [-5.93, 9.27, 33.87], [-8.66, 8.67, 33.51], [-5.71, 9.12, 31.25], [-5.03, 6.17, 30.19], [-8.29, 8.36, 30.78], [-8.45, 11.07, 29.96], [-11.58, 13.22, 48.94], [-3.45, 4.94, 48.99], [0.19, 2.37, 48.5], [-2.55, 1.77, 48.5], [0.12, 2.42, 45.87], [-6.14, 4.31, 45.76], [-2.61, 1.81, 45.75], [-0.51, 7.93, 45.52], [-2.53, 1.73, 42.99], [0.75, 2.0, 42.74], [-2.84, 4.54, 42.74], [-5.53, 3.96, 42.49], [-2.78, 4.43, 40.04], [-1.88, 1.33, 39.8], [-5.47, 3.87, 39.79], [-12.95, 11.74, 39.55], [-5.41, 3.76, 37.1], [-2.13, 4.03, 36.85], [-15.27, 8.26, 36.85], [-1.24, 0.93, 36.6], [-15.2, 8.23, 34.09], [-4.83, 3.44, 33.77], [-1.19, 0.86, 33.82], [0.89, 6.99, 33.58], [-1.17, 0.85, 31.06], [-12.07, 11.14, 30.97], [0.9, 6.94, 30.83], [-4.23, 3.02, 30.56], [-6.8, 4.77, 48.94], [-10.62, 10.01, 48.99], [-6.98, 7.44, 48.5], [-9.72, 6.84, 48.5], [-7.05, 7.49, 45.87], [-13.31, 9.38, 45.76], [-9.78, 6.88, 45.75], [-12.45, 6.24, 45.52], [-9.7, 6.79, 42.99], [-6.42, 7.07, 42.74], [-10.01, 9.61, 42.74], [-12.7, 9.03, 42.49], [-9.95, 9.5, 40.04], [-9.05, 6.39, 39.8], [-12.64, 8.93, 39.79], [-3.39, 10.05, 39.55], [-12.58, 8.83, 37.1], [-9.3, 9.1, 36.85], [-5.71, 6.57, 36.85], [-8.41, 6.0, 36.6], [-5.64, 6.54, 34.14], [-11.88, 8.42, 33.79], [-8.3, 5.9, 33.89], [-11.05, 5.3, 33.53], [-8.04, 5.7, 31.25], [-2.69, 9.46, 30.34], [-10.65, 5.06, 30.84], [-10.87, 7.69, 30.1]], "relaxed_positions_A": [[-9.48, 4.08, 7.07], [-6.89, 9.85, 7.73], [-9.19, 6.59, 7.7], [-6.96, 7.55, 7.01], [-8.32, 11.08, 9.25], [-6.06, 6.8, 9.19], [-3.58, 10.11, 9.32], [-3.69, 7.49, 9.45], [-7.22, 7.52, 11.28], [-9.55, 6.75, 11.42], [-7.17, 10.14, 11.4], [-9.49, 4.29, 11.51], [-3.53, 7.68, 13.37], [-10.76, 10.14, 13.47], [-5.98, 6.76, 13.47], [-8.43, 10.9, 13.57], [-9.62, 4.14, 15.44], [-7.17, 10.14, 15.54], [-9.56, 6.76, 15.54], [-7.12, 7.68, 15.63], [-8.31, 11.06, 17.51], [-5.98, 6.76, 17.61], [-10.76, 10.14, 17.61], [-3.65, 7.52, 17.7], [-7.23, 7.52, 19.58], [-9.56, 6.76, 19.67], [-7.17, 10.14, 19.67], [-9.5, 4.3, 19.77], [-3.53, 7.68, 21.64], [-3.59, 10.14, 21.74], [-5.98, 6.76, 21.74], [-8.43, 10.9, 21.84], [-9.54, 4.1, 23.8], [-7.13, 10.1, 23.82], [-9.52, 6.73, 23.83], [-7.05, 7.62, 24.0], [-8.34, 11.14, 25.7], [-13.18, 6.81, 25.8], [-10.72, 10.1, 25.74], [-3.6, 7.5, 26.31], [-7.37, 7.62, 28.12], [-9.75, 6.97, 28.06], [-7.28, 10.19, 27.88], [-9.65, 4.45, 28.13], [-11.87, 10.83, 7.07], [-14.06, 9.85, 7.73], [-11.58, 13.34, 7.7], [-14.13, 7.55, 7.01], [1.25, 4.32, 9.25], [-13.23, 6.8, 9.19], [-10.75, 10.11, 9.32], [-10.86, 7.49, 9.45], [-14.39, 7.52, 11.28], [-11.95, 13.5, 11.42], [-14.34, 10.14, 11.4], [-11.88, 11.05, 11.51], [-10.7, 7.68, 13.37], [-1.2, 3.38, 13.47], [-13.15, 6.76, 13.47], [1.14, 4.14, 13.57], [-12.01, 10.9, 15.44], [2.39, 3.38, 15.54], [0.0, 0.0, 15.54], [-14.29, 7.68, 15.63], [1.25, 4.3, 17.51], [-13.15, 6.76, 17.61], [-1.2, 3.38, 17.61], [-10.81, 7.52, 17.7], [-14.4, 7.52, 19.58], [0.0, 0.0, 19.67], [2.39, 3.38, 19.67], [-11.9, 11.06, 19.77], [-10.7, 7.68, 21.64], [-10.76, 10.14, 21.74], [-13.15, 6.76, 21.74], [1.14, 4.14, 21.84], [-12.0, 10.89, 23.63], [-14.28, 10.1, 23.69], [-11.92, 13.47, 23.72], [-14.3, 7.69, 23.84], [1.22, 4.35, 25.54], [1.14, 6.77, 25.71], [-1.15, 3.32, 25.65], [-10.86, 7.52, 25.94], [-14.29, 7.43, 27.89], [-11.68, 13.37, 27.3], [-14.18, 9.89, 27.34], [-11.91, 11.01, 27.85], [-2.31, 4.08, 7.07], [-4.5, 3.09, 7.73], [-2.02, 6.59, 7.7], [0.21, 7.55, 7.01], [-5.92, 4.32, 9.25], [1.11, 6.8, 9.19], [-1.18, 3.35, 9.32], [-1.3, 0.74, 9.45], [-0.05, 7.52, 11.28], [-2.39, 6.75, 11.42], [-4.77, 3.39, 11.4], [-2.32, 4.29, 11.51], [-1.14, 0.92, 13.37], [-8.37, 3.38, 13.47], [1.19, 6.76, 13.47], [-6.03, 4.14, 13.57], [-2.45, 4.14, 15.44], [-4.78, 3.38, 15.54], [-2.39, 6.76, 15.54], [0.05, 7.68, 15.63], [-5.92, 4.3, 17.51], [1.19, 6.76, 17.61], [-8.37, 3.38, 17.61], [-1.25, 0.77, 17.7], [-0.06, 7.52, 19.58], [-2.39, 6.76, 19.67], [-4.78, 3.38, 19.67], [-2.34, 4.3, 19.77], [-1.14, 0.92, 21.64], [-1.2, 3.38, 21.74], [1.19, 6.76, 21.74], [-6.03, 4.14, 21.84], [-2.55, 4.2, 23.66], [-4.88, 3.47, 23.96], [-2.48, 6.81, 23.93], [-0.04, 7.75, 23.86], [-5.86, 4.3, 26.16], [-6.04, 6.82, 26.19], [-8.36, 3.4, 26.09], [-1.31, 0.74, 25.78], [0.44, 7.16, 27.95], [-1.88, 6.51, 28.01], [-4.28, 2.95, 27.98], [-1.95, 4.07, 27.97], [-14.01, 9.87, 48.84], [-1.11, 8.35, 48.88], [2.54, 5.77, 48.4], [-0.2, 5.18, 48.4], [2.47, 5.82, 45.77], [-3.79, 7.71, 45.65], [-0.26, 5.22, 45.65], [-2.93, 4.58, 45.42], [-0.18, 5.13, 42.89], [3.1, 5.4, 42.64], [-0.49, 7.94, 42.64], [-3.18, 7.37, 42.39], [-0.43, 7.84, 39.94], [0.46, 4.73, 39.69], [-3.12, 7.27, 39.69], [-15.37, 8.39, 39.44], [-3.06, 7.17, 36.99], [0.22, 7.44, 36.75], [-12.93, 11.67, 36.74], [1.11, 4.34, 36.5], [-12.86, 11.64, 34.04], [-2.46, 6.82, 33.74], [1.19, 4.26, 33.79], [-1.48, 3.6, 33.54], [1.23, 4.22, 31.04], [-14.47, 7.78, 30.98], [-1.41, 3.6, 30.89], [-1.77, 6.31, 30.63], [-4.45, 8.18, 48.84], [-13.05, 6.66, 48.88], [-9.41, 4.08, 48.4], [-7.37, 10.24, 48.4], [-9.48, 4.13, 45.77], [-10.96, 12.78, 45.65], [-7.44, 10.29, 45.65], [-10.11, 9.64, 45.42], [-7.36, 10.2, 42.89], [-8.85, 3.71, 42.64], [-12.44, 6.25, 42.64], [-10.35, 12.44, 42.39], [-12.38, 6.15, 39.94], [-6.71, 9.8, 39.69], [-10.29, 12.34, 39.69], [-5.82, 6.7, 39.44], [-10.24, 12.23, 36.99], [-11.73, 5.75, 36.75], [-3.37, 9.98, 36.74], [-6.06, 9.4, 36.5], [-3.3, 9.95, 34.09], [-9.52, 11.81, 33.79], [-5.94, 9.27, 33.83], [-8.64, 8.66, 33.47], [-5.71, 9.13, 31.25], [-5.02, 6.17, 30.19], [-8.28, 8.35, 30.81], [-8.41, 11.04, 30.0], [-11.63, 13.25, 48.84], [-3.49, 4.97, 48.88], [0.15, 2.4, 48.4], [-2.59, 1.8, 48.4], [0.08, 2.44, 45.77], [-6.18, 4.34, 45.65], [-2.65, 1.84, 45.65], [-0.55, 7.95, 45.42], [-2.57, 1.75, 42.89], [0.71, 2.02, 42.64], [-2.88, 4.56, 42.64], [-5.57, 3.99, 42.39], [-2.82, 4.46, 39.94], [-1.92, 1.35, 39.69], [-5.51, 3.89, 39.69], [-12.99, 11.76, 39.44], [-5.45, 3.79, 36.99], [-2.17, 4.06, 36.75], [-15.32, 8.29, 36.74], [-1.28, 0.96, 36.5], [-15.25, 8.27, 34.05], [-4.85, 3.45, 33.73], [-1.21, 0.88, 33.77], [0.91, 6.98, 33.53], [-1.2, 0.87, 31.05], [-12.08, 11.15, 30.96], [0.92, 6.93, 30.85], [-4.18, 3.0, 30.58], [-6.84, 4.8, 48.84], [-10.67, 10.04, 48.88], [-7.02, 7.46, 48.4], [-9.76, 6.86, 48.4], [-7.09, 7.51, 45.77], [-13.35, 9.4, 45.65], [-9.82, 6.91, 45.65], [-12.49, 6.27, 45.42], [-9.74, 6.82, 42.89], [-6.46, 7.09, 42.64], [-10.05, 9.63, 42.64], [-12.74, 9.06, 42.39], [-9.99, 9.53, 39.94], [-9.1, 6.42, 39.69], [-12.68, 8.96, 39.69], [-3.43, 10.08, 39.44], [-12.62, 8.85, 36.99], [-9.34, 9.13, 36.75], [-5.76, 6.6, 36.74], [-8.45, 6.02, 36.5], [-5.68, 6.57, 34.09], [-11.89, 8.43, 33.73], [-8.3, 5.9, 33.84], [-11.03, 5.28, 33.49], [-8.05, 5.71, 31.25], [-2.69, 9.45, 30.33], [-10.63, 5.06, 30.87], [-10.83, 7.67, 30.15]], "largest_force_eV_per_A": 0.014}, "notes_on_the_results": {"warnings": ["In the slab of RbTmS₂, the elements' potentials have shifted from the bulk's by amounts that differ by 0.63 eV, and their mean places its edges."]}, "run_times": ["structure search with the learned potential PET-MAD and D3 (244 atoms): 456 s on 16 vCPUs (Intel Xeon).", "r²SCAN+rVV10 potentials and edges of a bulk crystal in our DFT code, 2 runs (4 to 8 atoms): 6 s each on 16 vCPUs (AMD EPYC).", "HSE06 band edges of a bulk crystal in our DFT code (8 atoms): 9 s on 16 vCPUs (AMD EPYC).", "HSE06 band edges of a bulk crystal in our DFT code (4 atoms): 45 s on 16 vCPUs (AMD EPYC).", "r²SCAN+rVV10 relaxation of a slab in our DFT code, 3 runs (112 to 244 atoms): 355 to 1,788 s each on 16 vCPUs (Intel Xeon).", "r²SCAN+rVV10 single point of a slab in our DFT code (244 atoms): 934 s on 60 vCPUs (Intel Xeon).", "r²SCAN+rVV10 single point of a slab in our DFT code, 2 runs (112 to 132 atoms): 181 to 284 s each on 16 vCPUs (Intel Xeon)."]}